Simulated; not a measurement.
{"formula": "Sc11Si10", "space_group": "I4/mmm", "property": "plasma frequency and Fermi velocity", "method": {"name": "r²SCAN", "program": "The DFT code and BoltzTraP2 26.3.1", "known_error": "In our tests on 28 metals, its plasma frequencies missed the measured ones by 13% in the median and were mostly too high, most of all in the magnets Fe and FeSn, at 1.7 and 2.6 times the measured."}, "notes": ["BoltzTraP2 interpolated the bands from 1330 irreducible k-points. The sums over the Fermi surface are at 300 K, without spin–orbit coupling. The plasma frequency is Drude's, unscreened. All electrons are taken to have one mean free path λ, which isn't calculated. Correlations that make electrons heavier are left out."], "values": {"plasma_frequency_eV": 1.32, "rms_fermi_velocity_1e5_m_per_s": 1.39, "resistivity_times_mean_free_path_1e-16_ohm_m2": 43.7, "lowest_plasma_frequency_eV": 1.13, "highest_plasma_frequency_eV": 1.4, "resistivity_times_mean_free_path_along_best_axis_1e-16_ohm_m2": 38.0, "resistivity_times_mean_free_path_along_worst_axis_1e-16_ohm_m2": 62.2}, "structure": {"cell": {"a": 10.12, "c": 15.104}, "sites": [["Sc", "4e", 0, 0, 0.3371], ["Sc", "8h", 0.1812, 0.1812, 0], ["Sc", "16n", 0, 0.2517, 0.1883], ["Sc", "16n", 0, 0.3236, 0.3972], ["Si", "4d", 0, 0.5, 0.25], ["Si", "4e", 0, 0, 0.109], ["Si", "8h", 0.3813, 0.3813, 0], ["Si", "8i", 0.3667, 0, 0], ["Si", "16m", 0.2086, 0.2086, 0.3186]], "relaxed_in": "r²SCAN", "starting_structure": "a guess, made by putting other elements into another crystal's structure, and relaxing or resizing it with learned potentials"}, "ground_state": {"method": "r²SCAN", "program": "dft", "energy_above_hull_meV_per_atom": 51, "magnetic_order": "none"}, "notes_on_the_results": {"notes": ["The plasma frequency is 1.40 eV in the ab plane and 1.13 along c, with a root mean square of 1.32. On their own k-mesh, these sums have 0.63 states per eV and atom at the Fermi level.", "The resistivity times λ is 38.0 × 10⁻¹⁶ Ω m² in the ab plane and 62.2 along c, with a harmonic mean of 43.7."]}, "run_times": {"this_property": ["r²SCAN single point with band energies, 12 runs (42 atoms, 75 k-points): from 19 s (bands at 18 k-points) to 3.7 min (bands at 665 k-points) on 16 vCPUs (AMD EPYC), summing to 26 min.", "BoltzTraP2, band interpolation and Boltzmann transport, 6 runs (42 atoms): from 2 s (13 bands, 75 irreducible k-points) to 18 s (13 bands, 1,330 irreducible k-points) on 4 vCPUs (AMD EPYC), summing to 37 s.", "Together these used 7.1 vCPU-hours."]}}